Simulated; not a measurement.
{"formula": "Cs2LiHfSb2", "space_group": "Ibam", "property": "Bader charges", "method": {"name": "r²SCAN+rVV10, with Bader's analysis of the density", "program": "our DFT code", "known_error": "In our tests on over 100 crystals, our DFT code's and VASP's mean charges of an element differed by 0.01 e in the median, and by about 0.3 e at most, in perchlorates, where our DFT code's match a calculation with all the electrons."}, "notes": ["A Bader charge is not an oxidation state: in a salt it's usually smaller, and in an alloy it also counts how the atoms share the space.", "Our own script averages the atoms' charges, and gives any maximum of the density on a bond between two like atoms of a non-metal or metalloid to those atoms.", "The values leave out spin–orbit coupling.", "The remaining notes are on the crystal's structure and ground state.", "r²SCAN+rVV10 can choose the wrong magnetic order, or give one to a crystal that really has none."], "caution": "The crystal's structure or ground state is in some doubt; see the notes after the results.", "structure": {"cell": {"a": 7.074, "b": 17.588, "c": 6.902}, "sites": [["Cs", "8j", 0.2237, 0.1804, 0], ["Li", "4a", 0, 0, 0.25], ["Hf", "4b", 0.5, 0, 0.25], ["Sb", "8j", 0.2362, 0.4119, 0]], "relaxed_in": "r²SCAN+rVV10", "starting_structure": "a guess, made by putting other elements into another crystal's structure, and relaxing or resizing it with learned potentials"}, "values": {"mean_charges_e": {"Cs": 0.68, "Li": 0.87, "Hf": 1.29, "Sb": -1.76}, "mean_basin_volumes_Å3": {"Cs": 41.0, "Li": 4.4, "Hf": 20.6, "Sb": 53.7}}, "ground_state": {"method": "r²SCAN+rVV10", "program": "our DFT code", "energy_above_hull_meV_per_atom": 1, "magnetic_order": "antiferromagnetic"}, "notes_on_the_results": {"notes": ["The remaining notes are on the crystal's structure and ground state.", "The ground state's band edges weren't searched for again with spin–orbit coupling, so its gap with that may be too wide.", "Calculated moments can open a gap as narrow as this crystal's in one that is really a metal, as r²SCAN's do in TaSe₂, though a real gap may also be wider."]}, "run_times": {"this_property": ["Our DFT code, r²SCAN+rVV10 single point with Bader charges (24 atoms, 64 k-points, spin-polarised): 2.4 min on 16 vCPUs (Intel Xeon)."]}}